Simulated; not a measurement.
{"material": "P6₃/mmc Pr(0001) on Cmc2₁ Si₂N₂O(010)", "family": "metals on semiconductors and insulators", "design": {"substrate": "Si2N2O", "film": "Pr", "fit": 1}, "method": "One abrupt interface between two stoichiometric slabs in vacuum, at 0 K, with the film strained to the substrate. Indices are on the axes of each space group's standard setting. Each crystal was relaxed beforehand in r²SCAN+rVV10 in VASP. The learned potential PET-MAD ranked its faces and endings, and with D3 chose the arrangement, and but for magnetic metals and some other magnets set the film's thinning and inner displacements and each slab's far face, which DFT holds as they are. r²SCAN+rVV10 in our DFT code (PAW, 480 eV, dipole correction) relaxed up to 6 Å on each side of the interface, and the same atoms of each slab alone, for up to three pairs of endings. The values are those of the pair with the highest work of separation less the cost of its two cuts, which is the potential's less what the bare slabs gain in DFT. Band edges are those of the unstrained bulk crystals in HSE06, plus any spin–orbit shift from r²SCAN in VASP, lined up by the atoms' potentials in each slab's middle, and followed to the interface along any field there.", "check_against_measurements": {"summary": "The barriers were compared with published measurements on 249 pairs, whatever face was measured and with a pair's two barriers related by its measured gap, and were 0.45 eV off for electrons and 0.53 for holes (root mean square), with the largest misses on wide gaps. Their differences between two substrates under one metal beat predicting none, though for electrons only narrowly without the gaps of over 5 eV, but those between two metals on one substrate didn't: they were 0.44 eV off against 0.38, though 70% of those measured at 0.2 eV or more had the right sign. The works were compared with those of 62 pairs, mostly from liquid drops on ceramics or glass and then raised by 28% (the median by which the solid metals' calculated surface energies exceed their liquids' measured surface tensions), and were 0.76 J/m² too high on average, most of all on nitrides, SiC and diamond, and their differences were worse than predicting none (1.04 against 0.54 J/m²). The dipole is unchecked. Where two metals' barriers were calculated to differ by 0.65 eV or more, the measured difference was typically a third of that, so a ranking of metals is the calculation's, and may not hold in real contacts. The 25 electron barriers that were calculated at 0.6 eV or less, with 1.5 eV or more for holes, were 0.5 eV too low on average. About a fifth of the library was added after this comparison: most of its magnets, ordered alloys and semimetals, every crystal of over 24 atoms, and those with Pr, Nd or a noble gas. Eleven electron barriers with those metals, seven of them Cr's, were then 0.77 eV off, or 0.43 without Cr on BN, which was 2.2 eV too low. Three more were stopped unfinished.", "properties": {"electron barrier": {"bar": "missed, with an error in a change of substrate of 0.63 eV, against a bar of 0.40 and 1.31 for predicting no change", "least_change_taken_as_resolved": "0.65 eV"}, "hole barrier": {"bar": "missed, with an error in a change of substrate of 0.80 eV, against a bar of 0.40 and 1.71 for predicting no change", "least_change_taken_as_resolved": "0.8 eV"}}, "failed": {"a barrier's change between two metals on one substrate": "an error of 0.44 eV, against a bar of 0.40 and 0.38 for predicting no change", "work of separation": "an error in a change of 1.04 J/m², against a bar of 0.45 and 0.54 for predicting no change"}}, "known_limit": "Against measurements of liquid metals on crystals with a gap, this method's works of separation did worse than predicting no change. They are those of ideal, clean faces, and can be many times the measured ones, above all on diamond, SiC and nitrides.", "warnings": ["The 4f electrons of Pr are held in the core, as for a trivalent atom, by pslibrary's PAW files with an added f projector that was set by agreement with VASP.", "Nothing tests how far the two crystals would react in time, or whether this interface could be grown. Other faces, endings or oxygen contents can give very different values."], "caution": "Some of these results are doubtful; see the notes after them.", "substrate": {"formula": "Si2N2O", "space_group": "Cmc2_1", "lattice_lengths_A": [8.874, 5.489, 4.849], "face": "(010)", "cells_in_the_ending": 1, "outer_planes_before_relaxing": "Si₂N₂, O at 0.5 Å, O at 0.9 Å, Si₂N₂ at 1.3 Å", "on_the_relaxed_bare_face": "each element's outermost atom lies at a depth of 0.0 Å for N, 0.0 Å for O and 0.4 Å for Si", "hse06_gap_eV": 6.65, "r2scan_rvv10_gap_without_spin_orbit_coupling_eV": 5.54, "spin_orbit_coupling_included": false, "bare_ionisation_energy_eV": 7.92, "bare_electron_affinity_eV": 1.27}, "film": {"formula": "Pr", "space_group": "P6_3/mmc", "lattice_lengths_A": [3.727, 3.727, 11.948], "face": "(0001)", "cells_in_the_ending": 1, "outer_planes_before_relaxing": "Pr, Pr at 3.0 Å", "note": "The lattice lengths are the unstrained crystal's, and the bare levels the strained film's.", "bare_work_function_eV": 3.34}, "fit": "7 cells of Pr(0001) on 2 of Si₂N₂O(010), with [1-540] along [001], in 86.1 Å² and 168 atoms; the film is strained by +3.9% and −1.7% in the plane and −1.5% along its normal", "values": {"electron_barrier_eV": 3.0, "hole_barrier_eV": 3.65, "work_of_separation_J_per_m2": 2.71, "shortest_distance_across_A": 2.41, "interface_dipole_eV": -0.93}, "standard_errors": {}, "definitions": {"electron_barrier_eV": "The substrate's conduction edge less the Fermi level.", "hole_barrier_eV": "The Fermi level less the substrate's valence edge.", "work_of_separation_J_per_m2": "The energy to part the interface into two relaxed slabs, with the film still strained.", "shortest_distance_across_A": "The shortest distance between an atom of the substrate and one of the film.", "interface_dipole_eV": "How far joining raises the film's levels against the substrate's, from where a common vacuum level puts them."}, "search": ["the learned potential PET-MAD, with D3's dispersion, relaxed 32 placings of 2 pairs of endings, and has a work of separation of 2.66 J/m² for this one", "Si₂N₂O ends, before relaxing and in one cell of its face, in Si₂N₂, O at 0.5 Å, O at 0.9 Å, Si₂N₂ at 1.3 Å", "Pr ends, before relaxing and in one cell of its face, in Pr, Pr at 3.0 Å", "the potential has no spin, and was given La in place of Pr"], "other_endings": ["in the same DFT with Si₂N₂O ending in O, Si₂N₂ at 0.4 Å, Si₂N₂ at 1.9 Å, O at 2.3 Å, which ranks 0.20 J/m² behind: electron barrier 3.69 eV, hole barrier 2.96 eV, dipole −1.11 eV and work of separation 2.72 J/m², with a bare ionisation energy of 7.41 eV for Si₂N₂O and Pr–N nearest across (its joined cell's furthest atom, of Pr, moved 1.18 Å)"], "bonding": "shortest distance across 2.41 Å (Pr–N, the film's atom first); contacts within 1.17 times their covalent radii and 0.7 Å of both atoms' shortest: Pr–N 11.6 per nm² at 2.41–2.94 Å, Pr–O 4.6 per nm² at 2.51–2.81 Å, Pr–Si 10.5 per nm² at 2.96–3.13 Å", "structure": {"cell_A": [[-9.698, 0.0, 0.0], [-4.849, -8.874, 0.0], [0.0, 0.0, 43.2]], "symbols": "N N Si Si O O Si Si N N N N Si Si O O Si Si N N N N Si Si O O Si Si N N N N Si Si O O Si Si N N N N Si Si O O Si Si N N N N Si Si O O Si Si N N N N Si Si O O Si Si N N N N Si Si O O Si Si N N N N Si Si O O Si Si N N N N Si Si O O Si Si N N N N Si Si O O Si Si N N N N Si Si O O Si Si N N N N Si Si O O Si Si N N N N Si Si O O Si Si N N Pr Pr Pr Pr Pr Pr Pr Pr Pr Pr Pr Pr Pr Pr Pr Pr Pr Pr Pr Pr Pr Pr Pr Pr Pr Pr Pr Pr", "substrate_atoms": 140, "positions_from_the_learned_potential_A": [[-6.55, -2.57, 7.48], [-6.55, -6.3, 7.48], [-5.05, -2.98, 7.84], [-5.05, -5.89, 7.84], [-9.28, -4.44, 7.47], [-7.17, -8.87, 8.37], [-7.26, -1.6, 8.64], [-7.26, -7.27, 8.65], [-8.93, -2.06, 8.86], [-8.93, -6.82, 8.86], [-6.53, -6.98, 10.23], [-6.53, -1.9, 10.23], [-4.85, -7.3, 10.36], [-4.85, -1.57, 10.35], [-4.54, -0.0, 10.6], [-7.03, -4.44, 11.1], [-7.27, -6.02, 11.44], [-7.27, -2.86, 11.44], [-8.95, -6.38, 11.6], [-8.95, -2.49, 11.6], [-6.52, -2.51, 12.96], [-6.52, -6.37, 12.96], [-4.85, -2.87, 13.11], [-4.85, -6.0, 13.11], [-9.44, -4.44, 13.45], [-2.17, 0.0, 13.85], [-7.27, -1.57, 14.19], [-7.27, -7.31, 14.19], [-8.95, -1.93, 14.34], [-8.95, -6.94, 14.34], [-6.52, -6.94, 15.71], [-6.52, -1.93, 15.71], [-4.85, -7.31, 15.85], [-4.85, -1.57, 15.85], [-4.59, 0.0, 16.19], [-7.02, -4.44, 16.6], [-7.27, -6.0, 16.94], [-7.27, -2.87, 16.94], [-8.95, -6.37, 17.08], [-8.95, -2.51, 17.08], [-6.52, -2.51, 18.45], [-6.52, -6.37, 18.45], [-4.85, -2.87, 18.6], [-4.85, -6.0, 18.6], [-9.44, -4.44, 18.94], [-2.17, 0.0, 19.34], [-7.27, -1.57, 19.68], [-7.27, -7.31, 19.68], [-8.95, -1.93, 19.83], [-8.95, -6.94, 19.83], [-6.53, -6.95, 21.2], [-6.52, -1.93, 21.2], [-4.85, -7.32, 21.33], [-4.85, -1.56, 21.33], [-9.46, -0.01, 21.68], [-7.05, -4.44, 22.12], [-7.28, -6.02, 22.43], [-7.27, -2.86, 22.43], [-8.96, -6.37, 22.57], [-8.94, -2.5, 22.56], [-6.48, -2.49, 23.92], [-6.51, -6.41, 23.93], [-4.82, -2.83, 24.1], [-4.85, -6.07, 24.09], [-9.6, -4.42, 24.37], [-7.39, -0.05, 24.82], [-7.21, -1.69, 25.29], [-7.28, -7.29, 25.23], [-8.87, -2.18, 25.39], [-8.89, -6.64, 25.44], [-1.7, -2.57, 7.48], [-11.4, -6.3, 7.48], [-9.9, -2.98, 7.84], [-9.9, -5.89, 7.84], [-4.43, -4.44, 7.47], [-12.02, -8.87, 8.37], [-2.41, -1.6, 8.64], [-12.11, -7.27, 8.65], [-4.08, -2.06, 8.86], [-4.08, -6.82, 8.86], [-11.38, -6.98, 10.23], [-1.68, -1.9, 10.23], [-9.7, -7.3, 10.36], [-9.7, -1.57, 10.35], [-9.39, -0.0, 10.6], [-11.88, -4.44, 11.1], [-12.12, -6.02, 11.44], [-2.42, -2.86, 11.44], [-4.1, -6.38, 11.6], [-4.1, -2.49, 11.6], [-1.68, -2.51, 12.96], [-11.37, -6.37, 12.96], [-9.7, -2.87, 13.11], [-9.7, -6.0, 13.11], [-4.59, -4.44, 13.45], [-7.02, 0.0, 13.85], [-2.43, -1.57, 14.19], [-12.12, -7.31, 14.19], [-4.1, -1.93, 14.34], [-4.1, -6.94, 14.34], [-11.37, -6.94, 15.71], [-1.68, -1.93, 15.71], [-9.7, -7.31, 15.85], [-9.7, -1.57, 15.85], [-9.44, 0.0, 16.19], [-11.87, -4.44, 16.6], [-12.12, -6.0, 16.94], [-2.43, -2.87, 16.94], [-4.1, -6.37, 17.08], [-4.1, -2.51, 17.08], [-1.68, -2.51, 18.45], [-11.37, -6.37, 18.45], [-9.7, -2.87, 18.6], [-9.7, -6.0, 18.6], [-4.59, -4.44, 18.94], [-7.02, 0.0, 19.34], [-2.43, -1.57, 19.68], [-12.12, -7.31, 19.68], [-4.1, -1.93, 19.83], [-4.1, -6.94, 19.83], [-11.38, -6.94, 21.21], [-1.68, -1.94, 21.2], [-9.7, -7.31, 21.33], [-9.7, -1.57, 21.32], [-9.46, -8.87, 21.68], [-11.89, -4.44, 22.2], [-12.13, -6.03, 22.46], [-2.43, -2.85, 22.44], [-4.1, -6.41, 22.58], [-4.09, -2.47, 22.58], [-1.69, -2.45, 23.98], [-11.39, -6.4, 24.0], [-9.7, -2.8, 24.05], [-9.7, -6.04, 24.08], [-4.58, -4.45, 24.35], [-7.69, -8.83, 24.63], [-2.46, -1.47, 25.25], [-12.13, -7.32, 25.35], [-4.05, -2.19, 25.5], [-4.08, -6.74, 25.47], [-12.87, -6.92, 35.73], [-11.47, -5.19, 32.98], [-4.42, -4.46, 29.84], [-2.84, -4.46, 26.17], [-8.71, -1.84, 35.73], [-7.31, -0.12, 32.98], [-5.14, -8.41, 30.34], [-9.57, -0.18, 26.53], [-6.63, -8.18, 35.73], [-5.24, -6.46, 32.98], [-7.96, -5.93, 29.87], [-5.77, -6.3, 27.74], [-2.48, -3.11, 35.73], [-1.08, -1.39, 32.98], [-4.3, -0.64, 30.34], [-2.12, -1.53, 28.48], [-5.25, -0.58, 35.73], [-8.7, -7.73, 32.98], [-11.75, -7.09, 29.28], [-9.72, -8.67, 26.55], [-5.94, -4.38, 35.73], [-4.54, -2.66, 32.98], [-7.73, -1.99, 29.94], [-5.7, -2.73, 27.74], [-9.4, -5.65, 35.73], [-8.01, -3.92, 32.98], [-10.81, -3.83, 30.06], [-8.75, -4.37, 26.78]], "relaxed_positions_A": [[-6.55, -2.57, 7.48], [-6.55, -6.3, 7.48], [-5.05, -2.98, 7.84], [-5.05, -5.89, 7.84], [-9.28, -4.44, 7.47], [-7.17, -8.87, 8.37], [-7.26, -1.6, 8.64], [-7.26, -7.27, 8.65], [-8.93, -2.06, 8.86], [-8.93, -6.82, 8.86], [-6.53, -6.98, 10.23], [-6.53, -1.9, 10.23], [-4.85, -7.3, 10.36], [-4.85, -1.57, 10.35], [-4.54, -0.0, 10.6], [-7.03, -4.44, 11.1], [-7.27, -6.02, 11.44], [-7.27, -2.86, 11.44], [-8.95, -6.38, 11.6], [-8.95, -2.49, 11.6], [-6.52, -2.51, 12.96], [-6.52, -6.37, 12.96], [-4.85, -2.87, 13.11], [-4.85, -6.0, 13.11], [-9.44, -4.44, 13.45], [-2.17, 0.0, 13.85], [-7.27, -1.57, 14.19], [-7.27, -7.31, 14.19], [-8.95, -1.93, 14.34], [-8.95, -6.94, 14.34], [-6.52, -6.94, 15.71], [-6.52, -1.93, 15.71], [-4.85, -7.31, 15.85], [-4.85, -1.57, 15.85], [-4.59, 0.0, 16.19], [-7.02, -4.44, 16.6], [-7.27, -6.0, 16.94], [-7.27, -2.87, 16.94], [-8.95, -6.37, 17.08], [-8.95, -2.51, 17.08], [-6.52, -2.51, 18.45], [-6.52, -6.37, 18.45], [-4.85, -2.87, 18.6], [-4.85, -6.0, 18.6], [-9.44, -4.44, 18.94], [-2.17, 0.0, 19.34], [-7.27, -1.57, 19.68], [-7.27, -7.31, 19.68], [-8.95, -1.93, 19.83], [-8.95, -6.94, 19.83], [-6.52, -6.94, 21.19], [-6.52, -1.94, 21.19], [-4.85, -7.31, 21.34], [-4.85, -1.56, 21.35], [-9.46, -0.0, 21.68], [-7.05, -4.44, 22.11], [-7.28, -6.01, 22.43], [-7.26, -2.86, 22.44], [-8.95, -6.38, 22.59], [-8.94, -2.48, 22.58], [-6.47, -2.49, 23.94], [-6.51, -6.41, 23.92], [-4.81, -2.84, 24.14], [-4.85, -6.06, 24.1], [-9.6, -4.42, 24.36], [-7.59, -0.05, 24.72], [-7.23, -1.64, 25.27], [-7.29, -7.32, 25.22], [-8.87, -2.22, 25.43], [-8.89, -6.62, 25.47], [-1.7, -2.57, 7.48], [-11.4, -6.3, 7.48], [-9.9, -2.98, 7.84], [-9.9, -5.89, 7.84], [-4.43, -4.44, 7.47], [-12.02, -8.87, 8.37], [-2.41, -1.6, 8.64], [-12.11, -7.27, 8.65], [-4.08, -2.06, 8.86], [-4.08, -6.82, 8.86], [-11.38, -6.98, 10.23], [-1.68, -1.9, 10.23], [-9.7, -7.3, 10.36], [-9.7, -1.57, 10.35], [-9.39, -0.0, 10.6], [-11.88, -4.44, 11.1], [-12.12, -6.02, 11.44], [-2.42, -2.86, 11.44], [-4.1, -6.38, 11.6], [-4.1, -2.49, 11.6], [-1.68, -2.51, 12.96], [-11.37, -6.37, 12.96], [-9.7, -2.87, 13.11], [-9.7, -6.0, 13.11], [-4.59, -4.44, 13.45], [-7.02, 0.0, 13.85], [-2.43, -1.57, 14.19], [-12.12, -7.31, 14.19], [-4.1, -1.93, 14.34], [-4.1, -6.94, 14.34], [-11.37, -6.94, 15.71], [-1.68, -1.93, 15.71], [-9.7, -7.31, 15.85], [-9.7, -1.57, 15.85], [-9.44, 0.0, 16.19], [-11.87, -4.44, 16.6], [-12.12, -6.0, 16.94], [-2.43, -2.87, 16.94], [-4.1, -6.37, 17.08], [-4.1, -2.51, 17.08], [-1.68, -2.51, 18.45], [-11.37, -6.37, 18.45], [-9.7, -2.87, 18.6], [-9.7, -6.0, 18.6], [-4.59, -4.44, 18.94], [-7.02, 0.0, 19.34], [-2.43, -1.57, 19.68], [-12.12, -7.31, 19.68], [-4.1, -1.93, 19.83], [-4.1, -6.94, 19.83], [-11.37, -6.92, 21.19], [-1.67, -1.94, 21.19], [-9.7, -7.3, 21.34], [-9.7, -1.57, 21.34], [-9.46, -8.87, 21.67], [-11.88, -4.43, 22.19], [-12.13, -6.02, 22.45], [-2.42, -2.83, 22.46], [-4.1, -6.4, 22.59], [-4.09, -2.46, 22.61], [-1.67, -2.4, 23.97], [-11.39, -6.43, 23.97], [-9.7, -2.8, 24.08], [-9.71, -6.05, 24.1], [-4.53, -4.46, 24.37], [-7.75, -8.84, 24.6], [-2.47, -1.46, 25.26], [-12.16, -7.35, 25.28], [-4.04, -2.21, 25.56], [-4.1, -6.75, 25.48], [-13.8, -6.99, 35.92], [-12.4, -5.27, 33.16], [-4.76, -4.67, 30.25], [-3.1, -4.56, 26.47], [-9.64, -1.92, 35.92], [-8.25, -0.2, 33.16], [-5.48, -8.43, 30.42], [-9.61, -0.18, 26.48], [-7.57, -8.26, 35.92], [-6.17, -6.53, 33.16], [-8.48, -6.17, 30.14], [-5.97, -6.33, 27.71], [-3.41, -3.19, 35.92], [-2.01, -1.46, 33.16], [-4.68, -0.78, 30.4], [-2.4, -1.4, 28.39], [-6.18, -0.65, 35.92], [-9.63, -7.8, 33.16], [-12.04, -7.36, 29.43], [-9.79, -8.61, 26.53], [-6.87, -4.45, 35.92], [-5.48, -2.73, 33.16], [-8.02, -2.28, 30.11], [-5.8, -2.67, 27.72], [-10.34, -5.72, 35.92], [-8.94, -4.0, 33.16], [-11.15, -3.8, 30.04], [-8.97, -4.38, 26.79]], "largest_force_eV_per_A": 0.101}, "notes_on_the_results": {"warnings": ["The joined cell has rearranged, moving an atom of Pr in Pr by 1.4 Å, and another search could end elsewhere.", "In the joined cell, through much of the slab of Pr, some distances between neighbours have changed by about 0.6 Å beyond any strain, so it may no longer have the structure that is named."]}, "run_times": ["structure search with the learned potential PET-MAD and D3 (168 atoms): 552 s on 16 vCPUs (Intel Xeon).", "r²SCAN+rVV10 potentials and edges of a bulk crystal in our DFT code (10 atoms): 12 s on 16 vCPUs (AMD EPYC).", "HSE06 band edges of a bulk crystal in our DFT code (10 atoms): 7 s on 16 vCPUs (AMD EPYC).", "r²SCAN+rVV10 relaxation of a slab in our DFT code, 6 runs (140 to 168 atoms): 207 to 1,042 s each on 16 vCPUs (AMD EPYC, Intel Xeon).", "r²SCAN+rVV10 single point of a slab in our DFT code, 4 runs (140 to 168 atoms): 67 to 392 s each on 16 vCPUs (AMD EPYC, Intel Xeon).", "r²SCAN+rVV10 relaxation of a slab in our DFT code (28 atoms): 234 s on 16 vCPUs (AMD EPYC).", "r²SCAN+rVV10 single point of a slab in our DFT code (28 atoms): 87 s on 16 vCPUs (AMD EPYC)."]}